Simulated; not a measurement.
{"series": "N replaced by 3 X (4.1 per nm², or 2/3 for each (1×1) cell of the unreconstructed face), on bare GaN(10-10)", "what_changes": "the halogen X", "about": "These values are gathered from the members' own records, and the series may have further members that aren't given here. A pair of members is compared in the methods that have both. The methods disagree on it if two put it in opposite orders, each by more than any stated margin, and it's otherwise too close to tell if one is within that margin. Signs are counted likewise. A percentage is null where the mean size is within the margin. Agreement between methods doesn't show that they're right.", "quantities": [{"quantity": "the mean energy of N(surface) + 3 HX(g) → 3 X(surface) + NH₃(g), in eV", "methods_and_checks": ["r²SCAN+rVV10, on the lowest structures that a search on learned potentials and DFT's relaxations found. A mean or a change counts from the starting surface. RPBE, rev-vdW-DF2 and HSE06 are single points on the r²SCAN+rVV10 structures and lattice, and of those only rev-vdW-DF2 has dispersion. The cell keeps the untreated lattice, so a modified layer can be strained. Energies have no zero-point, thermal or spin–orbit terms, and none is a barrier. These values haven't been checked against measurements."], "members": [{"member": "F", "note": "Back bonds broken in the cell, besides those of the atoms that were exchanged: 0. Added atoms that lie beneath a neighbour: 0. Atoms other than H, N, O, S and halogens that lie over 1.2 Å from the starting places that they best match: 2 Ga (up to 4.7 Å; 1 lifted by over 1.5 Å, and at most 2.1). New bonds among the surface's own atoms: 2 Ga–N.", "r²SCAN+rVV10": -3.67, "RPBE": -2.83, "rev-vdW-DF2": -3.16, "HSE06": -3.18}, {"member": "Cl", "note": "Back bonds broken in the cell, besides those of the atoms that were exchanged: 2. Added atoms that lie beneath a neighbour: 1. Atoms other than H, N, O, S and halogens that lie over 1.2 Å from the starting places that they best match: 2 Ga (up to 6.0 Å; 2 lifted by over 1.5 Å, and at most 2.7). New bonds among the surface's own atoms: 2 Ga–N.", "r²SCAN+rVV10": -3.72, "RPBE": -2.47, "rev-vdW-DF2": -3.35, "HSE06": -3.17}, {"member": "Br", "note": "Back bonds broken in the cell, besides those of the atoms that were exchanged: 2. Added atoms that lie beneath a neighbour: 3. Atoms other than H, N, O, S and halogens that lie over 1.2 Å from the starting places that they best match: 2 Ga (up to 6.7 Å; 2 lifted by over 1.5 Å, and at most 5.8). New bonds among the surface's own atoms: 2 Ga–N.", "r²SCAN+rVV10": -3.62, "RPBE": -2.56, "rev-vdW-DF2": -3.31, "HSE06": -3.14}], "agreement": {"margin": 0.03, "all methods": {"on_each_member's_sign": {"agree": 3, "disagree": 0}, "on_each_pair's_order": {"agree": 0, "disagree": 3}}, "RPBE against r²SCAN+rVV10": {"on_each_member's_sign": {"agree": 3, "disagree": 0}, "on_each_pair's_order": {"agree": 1, "disagree": 2}, "mean_difference": 1.05, "mean_absolute_difference_as_percent_of_the_mean_size": 28.6, "mean_absolute_difference_in_changes_between_members_as_percent_of_their_mean_size": 410.0}, "rev-vdW-DF2 against r²SCAN+rVV10": {"on_each_member's_sign": {"agree": 3, "disagree": 0}, "on_each_pair's_order": {"agree": 2, "disagree": 1}, "mean_difference": 0.397, "mean_absolute_difference_as_percent_of_the_mean_size": 10.8, "mean_absolute_difference_in_changes_between_members_as_percent_of_their_mean_size": 200.0}, "HSE06 against r²SCAN+rVV10": {"on_each_member's_sign": {"agree": 3, "disagree": 0}, "on_each_pair's_order": {"agree": 1, "disagree": 0, "too_close_to_tell": 2}, "mean_difference": 0.507, "mean_absolute_difference_as_percent_of_the_mean_size": 13.8, "mean_absolute_difference_in_changes_between_members_as_percent_of_their_mean_size": 70.0}}}, {"quantity": "the rise of the vacuum level over the slab's inside, in eV", "methods_and_checks": ["r²SCAN+rVV10, on the lowest structures that a search on learned potentials and DFT's relaxations found. A mean or a change counts from the starting surface. RPBE, rev-vdW-DF2 and HSE06 are single points on the r²SCAN+rVV10 structures and lattice, and of those only rev-vdW-DF2 has dispersion. The cell keeps the untreated lattice, so a modified layer can be strained. Energies have no zero-point, thermal or spin–orbit terms, and none is a barrier. These values haven't been checked against measurements. A rebuilt layer's shift of levels depends on the structure that its search ended in, which all the methods share. In 76 such layers a second search moved it by a mean 22% (0.24 eV) in r²SCAN+rVV10, and by up to 2 eV, with a change of sign. It moved 78 plain overlayers' shifts by a mean 4%, and seven of those by 0.05 to 0.5 eV."], "members": [{"member": "F", "r²SCAN+rVV10": 2.49, "RPBE": 2.46, "rev-vdW-DF2": 2.39, "HSE06": 2.73}, {"member": "Cl", "r²SCAN+rVV10": 1.57, "RPBE": 1.59, "rev-vdW-DF2": 1.41, "HSE06": 1.74}, {"member": "Br", "r²SCAN+rVV10": 0.94, "RPBE": 0.98, "rev-vdW-DF2": 0.81, "HSE06": 1.09}], "agreement": {"margin": 0.03, "all methods": {"on_each_member's_sign": {"agree": 3, "disagree": 0}, "on_each_pair's_order": {"agree": 3, "disagree": 0}}, "RPBE against r²SCAN+rVV10": {"on_each_member's_sign": {"agree": 3, "disagree": 0}, "on_each_pair's_order": {"agree": 3, "disagree": 0}, "mean_difference": 0.01, "mean_absolute_difference_as_percent_of_the_mean_size": 1.8, "mean_absolute_difference_in_changes_between_members_as_percent_of_their_mean_size": 4.5}, "rev-vdW-DF2 against r²SCAN+rVV10": {"on_each_member's_sign": {"agree": 3, "disagree": 0}, "on_each_pair's_order": {"agree": 3, "disagree": 0}, "mean_difference": -0.13, "mean_absolute_difference_as_percent_of_the_mean_size": 7.8, "mean_absolute_difference_in_changes_between_members_as_percent_of_their_mean_size": 3.9}, "HSE06 against r²SCAN+rVV10": {"on_each_member's_sign": {"agree": 3, "disagree": 0}, "on_each_pair's_order": {"agree": 3, "disagree": 0}, "mean_difference": 0.187, "mean_absolute_difference_as_percent_of_the_mean_size": 11.2, "mean_absolute_difference_in_changes_between_members_as_percent_of_their_mean_size": 5.8}}}, {"quantity": "the energy to take off GaX₃(g), in eV", "methods_and_checks": ["r²SCAN+rVV10. Each value is one local removal from the lowest structure that a search found, with ligands from within 5 Å. What stays behind was only relaxed, so a value is an upper bound, and can jump by several eV between members with the atom that was within reach and how well its hole heals. All the methods share those structures, so their agreement doesn't make such a jump a trend in etching. None has been checked against a measurement. RPBE, rev-vdW-DF2 and HSE06 are single points on the r²SCAN+rVV10 structures and lattice, and of those only rev-vdW-DF2 has dispersion. The cell keeps the untreated lattice, so a modified layer can be strained. Energies have no zero-point, thermal or spin–orbit terms, and none is a barrier."], "members": [{"member": "F", "note": "Bonds cut: 1 Ga–N and 3 Ga–F. It had 3 of its 3 ligands, but by the net change it left 1 of those behind, and took 1 from other atoms.", "r²SCAN+rVV10": 3.17, "RPBE": 1.52, "rev-vdW-DF2": 2.6, "HSE06": 2.28}, {"member": "Cl", "note": "Bonds cut: 1 Ga–N and 1 Ga–Cl. It had 3 of its 3 ligands already.", "r²SCAN+rVV10": 2.0, "RPBE": -0.07, "rev-vdW-DF2": 1.65, "HSE06": 1.01}, {"member": "Br", "note": "Bonds cut: 2 Ga–Br. It had 3 of its 3 ligands already.", "r²SCAN+rVV10": 0.84, "RPBE": -0.16, "rev-vdW-DF2": 0.67, "HSE06": 0.29}], "agreement": {"margin": 0.03, "all methods": {"on_each_member's_sign": {"agree": 1, "disagree": 2}, "on_each_pair's_order": {"agree": 3, "disagree": 0}}, "RPBE against r²SCAN+rVV10": {"on_each_member's_sign": {"agree": 1, "disagree": 2}, "on_each_pair's_order": {"agree": 3, "disagree": 0}, "mean_difference": -1.57, "mean_absolute_difference_as_percent_of_the_mean_size": 78.5, "mean_absolute_difference_in_changes_between_members_as_percent_of_their_mean_size": 45.9}, "rev-vdW-DF2 against r²SCAN+rVV10": {"on_each_member's_sign": {"agree": 3, "disagree": 0}, "on_each_pair's_order": {"agree": 3, "disagree": 0}, "mean_difference": -0.363, "mean_absolute_difference_as_percent_of_the_mean_size": 18.1, "mean_absolute_difference_in_changes_between_members_as_percent_of_their_mean_size": 17.2}, "HSE06 against r²SCAN+rVV10": {"on_each_member's_sign": {"agree": 3, "disagree": 0}, "on_each_pair's_order": {"agree": 3, "disagree": 0}, "mean_difference": -0.81, "mean_absolute_difference_as_percent_of_the_mean_size": 40.4, "mean_absolute_difference_in_changes_between_members_as_percent_of_their_mean_size": 18.9}}}]}